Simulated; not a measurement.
{"formula": "KCmSiS4", "space_group": "P2_1", "property": "Bader charges", "method": {"name": "r²SCAN+rVV10, with Bader's analysis of the density", "program": "our DFT code", "known_error": "In our tests on over 100 crystals, our DFT code's and VASP's mean charges of an element differed by 0.01 e in the median, and by about 0.3 e at most, in perchlorates, where our DFT code's match a calculation with all the electrons."}, "notes": ["A Bader charge is not an oxidation state: in a salt it's usually smaller, and in an alloy it also counts how the atoms share the space.", "Our own script averages the atoms' charges, and gives any maximum of the density on a bond between two like atoms of a non-metal or metalloid to those atoms.", "The values leave out spin–orbit coupling.", "The remaining notes are on the crystal's structure and ground state.", "Nearly all the compounds of Cm from which the hull is built are copies of like elements' compounds, so a missing competing phase is likelier than usual.", "The gap in r²SCAN+rVV10 is typically 20 to 30% too narrow, by our tests.", "With spin–orbit coupling a gap in r²SCAN+rVV10 is usually too narrow, so it needn't be nearer the real one than the gap without.", "r²SCAN+rVV10 can choose the wrong magnetic order, or give one to a crystal that really has none."], "structure": {"cell": {"a": 6.439, "b": 6.601, "c": 8.519, "beta": 107.8}, "sites": [["K", "2a", 0.2279, 0, 0.4341], ["Cm", "2a", 0.2705, 0.0173, 0.9488], ["Si", "2a", 0.2835, 0.4849, 0.1826], ["S", "2a", 0.0899, 0.4411, 0.9334], ["S", "2a", 0.0883, 0.4848, 0.3393], ["S", "2a", 0.4802, 0.7498, 0.2134], ["S", "2a", 0.4799, 0.7496, 0.7706]], "relaxed_in": "r²SCAN+rVV10", "starting_structure": "a guess, made by putting other elements into another crystal's structure, with its cell estimated from like compounds, by learned potentials and a fit to DFT's volumes"}, "values": {"mean_charges_e": {"K": 0.85, "Cm": 1.89, "Si": 2.71, "S": -1.36}, "mean_basin_volumes_Å3": {"K": 21.4, "Cm": 19.4, "Si": 5.4, "S": 31.6}}, "ground_state": {"method": "r²SCAN+rVV10", "program": "our DFT code", "energy_above_hull_meV_per_atom": 0, "magnetic_order": "antiferromagnetic"}, "run_times": {"this_property": ["Our DFT code, r²SCAN+rVV10 single point with Bader charges (14 atoms, 120 k-points, spin-polarised): 82 s on 16 vCPUs (Intel Xeon)."]}}